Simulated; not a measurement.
{"material": "P2₁/m HfS₃(001) on Pnma YF₃(010)", "family": "junctions of semiconductors and insulators", "design": {"substrate": "YF3", "film": "HfS3", "fit": 1}, "method": "One abrupt interface between two stoichiometric slabs in vacuum, at 0 K, with the film strained to the substrate. Each crystal was relaxed beforehand in r²SCAN+rVV10 in VASP. The learned potential PET-MAD ranked its faces and endings, and with D3 chose the arrangement, and but for a ferromagnet set the film's thinning and inner displacements and each slab's far face, which DFT holds as they are. r²SCAN+rVV10 in our DFT code (PAW, 480 eV, dipole correction) relaxed up to 6 Å on each side of the interface, and the same atoms of each slab alone, for up to three pairs of endings. The values are those of the pair with the highest work of separation less what its two cuts cost in the potential. Band edges are those of the unstrained bulk crystals in HSE06, plus any spin–orbit shift from r²SCAN in VASP, lined up by the atoms' potentials in each slab's middle, and followed to the interface along any field there.", "check_against_measurements": {"summary": "The valence offsets were compared with published measurements on 103 pairs, whatever face was measured, and the conduction offsets on 40, many of them derived from measured gaps. They were 0.91 and 0.93 eV off (root mean square). Half of the valence offsets were within 0.38 eV, but 19 missed by over 1 eV, and the worst by 3.9 eV. Sorted afterwards, those with a face that is said to be made neutral by a partly filled plane, or with a warning of a field, did no better than predicting no change, and those with a gap of over 6 eV were about 1.2 eV off. The work and the dipole are unchecked. About a fifth of the library was added after this comparison: most of its magnets, ordered alloys and semimetals, every crystal of over 24 atoms, and those with Pr, Nd or a noble gas.", "properties": {"valence offset": {"bar": "missed, with a mean error in a change of 0.92 eV, against a bar of 0.35 and 1.76 for predicting no change", "least_change_taken_as_resolved": "0.95 eV"}, "conduction offset": {"bar": "missed, with a mean error in a change of 0.70 eV, against a bar of 0.35 and 1.42 for predicting no change", "least_change_taken_as_resolved": "0.95 eV"}}}, "warnings": ["Nothing tests whether the two crystals would react, or whether this interface could be grown. Other faces, endings or oxygen contents can give very different values."], "substrate": {"formula": "YF3", "space_group": "Pnma", "lattice_lengths_A": [6.37, 6.835, 4.34], "face": "(010)", "cells_in_the_ending": 1, "outer_planes_before_relaxing": "F₂, Y₂F₂ at 1.3 Å, F₂ at 2.6 Å", "hse06_gap_eV": 10.31, "spin_orbit_coupling_included": true, "bare_ionisation_energy_eV": 10.79, "bare_electron_affinity_eV": 0.48}, "film": {"formula": "HfS3", "space_group": "P2_1/m", "lattice_lengths_A": [5.096, 3.591, 8.996], "face": "(001)", "cells_in_the_ending": 1, "outer_planes_before_relaxing": "S₂, Hf at 1.6 Å, S at 2.5 Å", "hse06_gap_eV": 1.94, "spin_orbit_coupling_included": true, "bare_ionisation_energy_eV": 6.54, "bare_electron_affinity_eV": 4.61}, "fit": "3 cells of HfS₃(001) on 2 of YF₃(010), with [1-10] along [100], in 55.3 Å² and 168 atoms; the film is strained by +2.2% and −1.5% in the plane and +0.2% along its normal", "values": {"valence_offset_eV": 3.89, "conduction_offset_eV": -4.48, "work_of_separation_J_per_m2": 0.28, "shortest_distance_across_A": 2.95, "interface_dipole_eV": -0.35, "alignment": "straddling (type I), with the lower conduction edge in HfS₃ and the higher valence edge in HfS₃"}, "standard_errors": {}, "definitions": {"valence_offset_eV": "The film's valence edge less the substrate's.", "conduction_offset_eV": "The film's conduction edge less the substrate's.", "work_of_separation_J_per_m2": "The energy to part the interface into two relaxed slabs, with the film still strained.", "shortest_distance_across_A": "The shortest distance between an atom of the substrate and one of the film.", "interface_dipole_eV": "How far joining raises the film's levels against the substrate's, from where a common vacuum level puts them."}, "search": ["the learned potential PET-MAD, with D3's dispersion, relaxed 32 placings, and has a work of separation of 0.30 J/m² for this one", "YF₃ ends, before relaxing and in one cell of its face, in F₂, Y₂F₂ at 1.3 Å, F₂ at 2.6 Å", "HfS₃ ends, before relaxing and in one cell of its face, in S₂, Hf at 1.6 Å, S at 2.5 Å"], "other_endings": [], "bonding": "shortest distance across 2.95 Å (S–F, the film's atom first); contacts within 1.17 times their covalent radii and 0.7 Å of both atoms' shortest: none", "structure": {"cell_A": [[0.0, 6.37, 0.0], [-8.679, 0.0, 0.0], [0.0, 0.0, 60.48]], "symbols": "F F Y Y F F F F F F Y Y F F F F F F Y Y F F F F F F Y Y F F F F F F Y Y F F F F F F Y Y F F F F F F Y Y F F F F F F Y Y F F F F F F Y Y F F F F F F Y Y F F F F F F Y Y F F F F F F Y Y F F F F S S Hf S S Hf S S S S Hf S S Hf S S S S Hf S S Hf S S S S Hf S S Hf S S S S Hf S S Hf S S S S Hf S S Hf S S S S Hf S S Hf S S S S Hf S S Hf S S S S Hf S S Hf S S", "substrate_atoms": 96, "positions_from_the_learned_potential_A": [[-1.57, 4.19, 7.33], [-0.6, 1.01, 7.33], [-0.34, 5.56, 8.6], [-1.83, 2.38, 8.6], [-3.89, 3.32, 8.55], [-2.61, 0.13, 8.55], [-0.55, 1.05, 9.91], [-1.62, 4.24, 9.91], [-3.82, 5.33, 10.75], [-2.69, 2.14, 10.75], [-4.07, 0.84, 12.04], [-2.45, 4.02, 12.04], [-0.37, 3.05, 12.05], [-1.8, 6.23, 12.05], [-2.68, 2.13, 13.33], [-3.83, 5.31, 13.33], [-1.66, 4.24, 14.19], [-0.51, 1.06, 14.19], [-0.27, 5.54, 15.47], [-1.9, 2.35, 15.47], [-3.97, 3.32, 15.47], [-2.54, 0.13, 15.47], [-0.51, 1.06, 16.75], [-1.66, 4.24, 16.75], [-3.83, 5.31, 17.61], [-2.68, 2.13, 17.61], [-4.07, 0.83, 18.89], [-2.44, 4.02, 18.89], [-0.37, 3.05, 18.89], [-1.8, 6.24, 18.89], [-2.68, 2.13, 20.16], [-3.83, 5.31, 20.16], [-1.66, 4.24, 21.03], [-0.51, 1.06, 21.03], [-0.27, 5.53, 22.31], [-1.9, 2.35, 22.3], [-3.97, 3.32, 22.3], [-2.54, 0.13, 22.31], [-0.52, 1.05, 23.61], [-1.65, 4.23, 23.61], [-3.8, 5.31, 24.45], [-2.73, 2.14, 24.43], [-4.01, 0.81, 25.76], [-2.5, 4.0, 25.75], [-0.41, 3.08, 25.81], [-1.73, 6.22, 25.77], [-2.65, 2.12, 26.95], [-3.75, 5.37, 27.03], [-5.91, 4.19, 7.33], [-4.94, 1.01, 7.33], [-4.68, 5.56, 8.6], [-6.17, 2.38, 8.6], [-8.23, 3.32, 8.55], [-6.95, 0.13, 8.55], [-4.89, 1.05, 9.91], [-5.96, 4.24, 9.91], [-8.16, 5.33, 10.75], [-7.03, 2.14, 10.75], [-8.41, 0.84, 12.04], [-6.79, 4.02, 12.04], [-4.71, 3.05, 12.05], [-6.14, 6.23, 12.05], [-7.02, 2.13, 13.33], [-8.17, 5.31, 13.33], [-6.0, 4.24, 14.19], [-4.85, 1.06, 14.19], [-4.61, 5.54, 15.47], [-6.24, 2.35, 15.47], [-8.31, 3.32, 15.47], [-6.88, 0.13, 15.47], [-4.85, 1.06, 16.75], [-6.0, 4.24, 16.75], [-8.17, 5.31, 17.61], [-7.02, 2.13, 17.61], [-8.41, 0.83, 18.89], [-6.78, 4.02, 18.89], [-4.71, 3.05, 18.89], [-6.14, 6.24, 18.89], [-7.02, 2.13, 20.16], [-8.17, 5.31, 20.16], [-6.0, 4.24, 21.03], [-4.85, 1.06, 21.03], [-4.61, 5.53, 22.31], [-6.24, 2.35, 22.3], [-8.31, 3.32, 22.3], [-6.88, 0.13, 22.3], [-4.86, 1.04, 23.61], [-5.98, 4.22, 23.62], [-8.12, 5.33, 24.43], [-7.06, 2.13, 24.44], [-8.36, 0.82, 25.76], [-6.84, 4.0, 25.75], [-4.76, 3.06, 25.85], [-6.06, 6.22, 25.81], [-7.06, 2.14, 26.99], [-8.12, 5.37, 27.0], [-5.86, 2.91, 53.15], [-7.53, 0.35, 53.14], [-0.91, 0.57, 51.59], [-8.14, 2.69, 50.7], [-8.14, 5.87, 49.74], [-6.7, 1.63, 48.85], [-0.07, 1.84, 47.31], [-7.54, 3.52, 47.29], [-8.08, 6.03, 44.23], [-6.86, 1.33, 44.22], [-0.24, 1.55, 42.67], [-7.47, 3.67, 41.77], [-7.48, 0.49, 40.81], [-6.03, 2.61, 39.92], [-8.08, 2.82, 38.37], [-1.09, 0.26, 38.35], [-7.41, 0.64, 35.3], [-6.2, 2.32, 35.28], [-8.25, 2.53, 33.73], [-1.02, 0.41, 32.84], [-6.81, 1.47, 31.89], [-8.25, 5.73, 30.99], [-7.43, 3.81, 29.5], [-0.42, 1.23, 29.39], [-0.07, 5.04, 53.15], [-1.75, 2.47, 53.14], [-3.8, 2.69, 51.59], [-2.36, 4.81, 50.7], [-2.36, 1.63, 49.74], [-0.91, 3.75, 48.85], [-2.97, 3.96, 47.31], [-1.76, 5.65, 47.29], [-2.3, 1.78, 44.23], [-1.08, 3.46, 44.22], [-3.14, 3.67, 42.67], [-1.69, 5.8, 41.77], [-1.69, 2.61, 40.81], [-0.24, 4.73, 39.92], [-2.3, 4.95, 38.37], [-3.98, 2.38, 38.35], [-1.63, 2.76, 35.3], [-0.41, 4.44, 35.28], [-2.47, 4.65, 33.73], [-3.91, 2.52, 32.85], [-1.02, 3.59, 31.89], [-2.47, 1.47, 30.99], [-1.64, 5.92, 29.46], [-3.31, 3.4, 29.51], [-2.96, 0.79, 53.15], [-4.64, 4.6, 53.14], [-6.7, 4.81, 51.59], [-5.25, 0.57, 50.7], [-5.25, 3.75, 49.74], [-3.8, 5.87, 48.85], [-5.86, 6.09, 47.31], [-4.65, 1.4, 47.29], [-5.19, 3.9, 44.23], [-3.97, 5.58, 44.22], [-6.03, 5.79, 42.67], [-4.58, 1.55, 41.77], [-4.58, 4.73, 40.81], [-3.13, 0.49, 39.92], [-5.19, 0.7, 38.37], [-6.87, 4.5, 38.35], [-4.52, 4.88, 35.3], [-3.3, 0.19, 35.28], [-5.36, 0.41, 33.73], [-6.81, 4.66, 32.86], [-3.91, 5.72, 31.89], [-5.37, 3.59, 31.02], [-4.52, 1.71, 29.42], [-6.19, 5.48, 29.46]], "relaxed_positions_A": [[-1.57, 4.19, 7.33], [-0.6, 1.01, 7.33], [-0.34, 5.56, 8.6], [-1.83, 2.38, 8.6], [-3.89, 3.32, 8.55], [-2.61, 0.13, 8.55], [-0.55, 1.05, 9.91], [-1.62, 4.24, 9.91], [-3.82, 5.33, 10.75], [-2.69, 2.14, 10.75], [-4.07, 0.84, 12.04], [-2.45, 4.02, 12.04], [-0.37, 3.05, 12.05], [-1.8, 6.23, 12.05], [-2.68, 2.13, 13.33], [-3.83, 5.31, 13.33], [-1.66, 4.24, 14.19], [-0.51, 1.06, 14.19], [-0.27, 5.54, 15.47], [-1.9, 2.35, 15.47], [-3.97, 3.32, 15.47], [-2.54, 0.13, 15.47], [-0.51, 1.06, 16.75], [-1.66, 4.24, 16.75], [-3.83, 5.31, 17.61], [-2.68, 2.13, 17.61], [-4.07, 0.83, 18.89], [-2.44, 4.02, 18.89], [-0.37, 3.05, 18.89], [-1.8, 6.24, 18.89], [-2.68, 2.13, 20.16], [-3.83, 5.31, 20.16], [-1.66, 4.24, 21.03], [-0.51, 1.06, 21.03], [-0.28, 5.54, 22.31], [-1.89, 2.35, 22.3], [-3.97, 3.32, 22.29], [-2.54, 0.14, 22.3], [-0.53, 1.05, 23.6], [-1.64, 4.23, 23.6], [-3.79, 5.31, 24.42], [-2.73, 2.14, 24.41], [-4.0, 0.8, 25.74], [-2.5, 3.99, 25.74], [-0.42, 3.07, 25.78], [-1.72, 6.22, 25.76], [-2.66, 2.12, 26.93], [-3.74, 5.36, 26.99], [-5.91, 4.19, 7.33], [-4.94, 1.01, 7.33], [-4.68, 5.56, 8.6], [-6.17, 2.38, 8.6], [-8.23, 3.32, 8.55], [-6.95, 0.13, 8.55], [-4.89, 1.05, 9.91], [-5.96, 4.24, 9.91], [-8.16, 5.33, 10.75], [-7.03, 2.14, 10.75], [-8.41, 0.84, 12.04], [-6.79, 4.02, 12.04], [-4.71, 3.05, 12.05], [-6.14, 6.23, 12.05], [-7.02, 2.13, 13.33], [-8.17, 5.31, 13.33], [-6.0, 4.24, 14.19], [-4.85, 1.06, 14.19], [-4.61, 5.54, 15.47], [-6.24, 2.35, 15.47], [-8.31, 3.32, 15.47], [-6.88, 0.13, 15.47], [-4.85, 1.06, 16.75], [-6.0, 4.24, 16.75], [-8.17, 5.31, 17.61], [-7.02, 2.13, 17.61], [-8.41, 0.83, 18.89], [-6.78, 4.02, 18.89], [-4.71, 3.05, 18.89], [-6.14, 6.24, 18.89], [-7.02, 2.13, 20.16], [-8.17, 5.31, 20.16], [-6.0, 4.24, 21.03], [-4.85, 1.06, 21.03], [-4.62, 5.54, 22.31], [-6.23, 2.35, 22.3], [-8.3, 3.33, 22.3], [-6.88, 0.14, 22.29], [-4.87, 1.04, 23.61], [-5.97, 4.22, 23.61], [-8.12, 5.33, 24.41], [-7.06, 2.13, 24.42], [-8.35, 0.81, 25.74], [-6.85, 3.99, 25.73], [-4.76, 3.06, 25.82], [-6.06, 6.22, 25.79], [-7.05, 2.14, 26.96], [-8.12, 5.36, 26.97], [-5.86, 2.91, 53.18], [-7.54, 0.35, 53.16], [-0.91, 0.57, 51.61], [-8.15, 2.69, 50.72], [-8.15, 5.87, 49.77], [-6.7, 1.63, 48.88], [-0.08, 1.84, 47.33], [-7.55, 3.52, 47.31], [-8.09, 6.03, 44.26], [-6.87, 1.33, 44.24], [-0.25, 1.55, 42.69], [-7.48, 3.67, 41.8], [-7.48, 0.49, 40.84], [-6.03, 2.61, 39.94], [-8.09, 2.82, 38.4], [-1.09, 0.26, 38.38], [-7.42, 0.64, 35.32], [-6.2, 2.32, 35.31], [-8.26, 2.53, 33.76], [-1.02, 0.41, 32.85], [-6.81, 1.47, 31.9], [-8.25, 5.72, 31.01], [-7.44, 3.81, 29.51], [-0.42, 1.23, 29.39], [-0.07, 5.04, 53.18], [-1.75, 2.47, 53.16], [-3.81, 2.69, 51.61], [-2.36, 4.81, 50.72], [-2.36, 1.63, 49.77], [-0.91, 3.75, 48.88], [-2.97, 3.96, 47.33], [-1.76, 5.65, 47.31], [-2.3, 1.78, 44.26], [-1.08, 3.46, 44.24], [-3.14, 3.67, 42.69], [-1.69, 5.8, 41.8], [-1.69, 2.61, 40.84], [-0.24, 4.73, 39.94], [-2.3, 4.95, 38.4], [-3.98, 2.38, 38.38], [-1.63, 2.76, 35.32], [-0.41, 4.44, 35.31], [-2.47, 4.65, 33.76], [-3.91, 2.52, 32.87], [-1.02, 3.59, 31.91], [-2.47, 1.47, 31.0], [-1.65, 5.92, 29.47], [-3.3, 3.39, 29.51], [-2.97, 0.79, 53.18], [-4.64, 4.6, 53.16], [-6.7, 4.81, 51.61], [-5.25, 0.57, 50.72], [-5.25, 3.75, 49.77], [-3.81, 5.87, 48.88], [-5.87, 6.09, 47.33], [-4.65, 1.4, 47.31], [-5.2, 3.9, 44.26], [-3.98, 5.58, 44.24], [-6.03, 5.79, 42.69], [-4.58, 1.55, 41.8], [-4.59, 4.73, 40.84], [-3.14, 0.49, 39.94], [-5.2, 0.7, 38.4], [-6.88, 4.5, 38.38], [-4.53, 4.88, 35.32], [-3.31, 0.19, 35.31], [-5.36, 0.41, 33.76], [-6.81, 4.66, 32.87], [-3.92, 5.72, 31.91], [-5.37, 3.59, 31.03], [-4.53, 1.71, 29.42], [-6.19, 5.47, 29.45]], "largest_force_eV_per_A": 0.074}, "run_times": ["structure search with the learned potential PET-MAD and D3 (168 atoms): 346 s on 16 vCPUs (AMD EPYC).", "r²SCAN+rVV10 potentials and edges of a bulk crystal in our DFT code, 2 runs (8 to 16 atoms): 5 to 7 s each on 16 vCPUs (AMD EPYC, Intel Xeon).", "HSE06 band edges of a bulk crystal in our DFT code, 2 runs (8 to 16 atoms): 9 to 13 s each on 16 vCPUs (Intel Xeon).", "r²SCAN+rVV10 relaxation of a slab in our DFT code, 3 runs (72 to 168 atoms): 51 to 286 s each on 16 vCPUs (AMD EPYC).", "r²SCAN+rVV10 single point of a slab in our DFT code, 3 runs (72 to 168 atoms): 40 to 372 s each on 16 vCPUs (AMD EPYC)."]}